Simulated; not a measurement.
{"formula": "Zr8Pd3Cu", "space_group": "P4/mmm", "property": "orbital make-up of the electronic states", "method": {"name": "r²SCAN, with Löwdin's projections of the states", "program": "our DFT code", "known_error": "In our tests on 61 crystals, our DFT code and VASP agreed within 0.05 eV on a centre and 1 point on a share nine times in ten, but another choice of orbitals often changes a share by 10 to 60% of itself, and typically moves a centre by 0.1 eV, or by 0.3 for an early metal's d and 0.7 for a metal's p."}, "notes": ["Our DFT code projects the states on free atoms' orbitals, made orthogonal by Löwdin's method, and our own script averages over energy, so counts and shares are approximate.", "A shell's centre is the mean energy of the middle 80% of its filled states, over all its element's atoms, and its marks are the means around their 10% and 90% points. Its count includes its share of the bonds, so a formally empty shell has one too.", "Energies are from the Fermi level, and states are counted down to −12 eV, or −17 for Zr 4d. A shell may have gaps between its marks, so its centre is a mean and needn't be a level. Weight in a distant band can pull a mark far out, and the centre too.", "Densities of states are of both spins, and are converged to about 5%, except beside narrow peaks and in dips. Those at the Fermi level are averaged over about 0.1 eV, so beside a steep edge they take in its tail.", "The rest of the states lies in shells that aren't named, such as most elements' outer s, or in no orbital, as between the atoms. Most metals' empty p shells aren't projected on, so their neighbours' counts and shares take in part of that weight."], "structure": {"cell": {"a": 3.303, "c": 21.845}, "sites": [["Zr", "2g", 0, 0, 0.1721], ["Zr", "2g", 0, 0, 0.3291], ["Zr", "2h", 0.5, 0.5, 0.0784], ["Zr", "2h", 0.5, 0.5, 0.4236], ["Pd", "1a", 0, 0, 0], ["Pd", "2h", 0.5, 0.5, 0.2505], ["Cu", "1b", 0, 0, 0.5]], "relaxed_in": "r²SCAN", "starting_structure": "a guess, made by putting other elements into another crystal's structure, and relaxing or resizing it with learned potentials"}, "values": {"filled_shells": {"Zr 4d": {"electrons_per_atom": 3.1, "centre_eV": -1.66, "lower_mark_eV": -4.1, "upper_mark_eV": -0.4}, "Pd 4d": {"electrons_per_atom": 9.2, "centre_eV": -3.81, "lower_mark_eV": -4.5, "upper_mark_eV": -2.3}, "Cu 3d": {"electrons_per_atom": 9.7, "centre_eV": -3.28, "lower_mark_eV": -3.7, "upper_mark_eV": -2.4}}, "states_at_the_fermi_level_per_eV_per_atom": 0.62, "mean_states_per_eV_per_atom_in_ranges_from_the_fermi_level": {"−1.5 to 0 eV": 1.03, "−0.3 to 0 eV": 0.69, "0 to 0.3 eV": 0.62, "0 to 1.5 eV": 0.94}, "shares_at_the_fermi_level_percent": {"Zr 4d": 71, "Pd 4d": 10, "Cu 3d": 1, "the rest": 17}, "states_at_the_fermi_level_per_eV_per_atom_of_its_element": {"Zr 4d": 0.66, "Pd 4d": 0.25, "Cu 3d": 0.11}}, "ground_state": {"method": "r²SCAN", "program": "our DFT code", "energy_above_hull_meV_per_atom": 3, "magnetic_order": "none"}, "notes_on_the_results": {"notes": ["Within 1.5 eV of the Fermi level the density of states, per eV and atom and averaged over about 0.1 eV, is highest (1.77) at −0.85 eV. It stays above half of that from −1.13 to −0.58 eV. Within 1.5 eV of the Fermi level it is lowest (0.56) at +0.30 eV."]}, "run_times": {"this_property": ["Our DFT code, r²SCAN single point with density of states (12 atoms, 363 k-points, 1,200-point k-mesh for the density of states): 24 s on 16 vCPUs (AMD EPYC)."]}}